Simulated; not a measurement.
{"title": "Diffusion of Nb through CoSi₂, as an interstitial", "series": ["Guests in CoSi₂, between the sites", "Nb in silicides, between the sites"], "method": "Plane-wave PAW DFT in our DFT code, in a neutral periodic cell of the ideal crystal, of fixed size, at 0 K, with no zero-point energy or spin–orbit coupling. The learned potential PET-OMat-S 1.0 proposed starting structures, and gives none of the values. r²SCAN relaxed them with quicker settings: a 2×2×2 k-mesh, a smearing of 0.2 eV, coarser grids, larger cores for a host's late metals, and plane waves that fade out around 390 eV. r²SCAN's energies are single points at those structures, on a 5×5×5 mesh (interpolated from a coarser one) with that cutoff at 510 eV and a search for lower electronic and magnetic states, and are extrapolated from a smearing of 0.1 eV to none. PBEsol, RPBE and optB86b-vdW gave single points on the coarse mesh, with spin only where r²SCAN has moments and with those structures stretched to each one's own lattice, and take r²SCAN's correction for the mesh.", "search": "The potential found 21 forms and tried 80 paths between them. r²SCAN then made 17 relaxations, screened the saddles that could matter by single points, and made 3 climbing-image elastic bands, from bent starts. No saddle's vibrations were calculated. The search lets the guest push out a host atom that stays near, but adds no other defect to the ideal crystal. This is diffusion through the perfect lattice, while in a real film grain boundaries are often much faster.", "definitions": "The migration barrier is the highest saddle of the lowest path found on which the guest can travel without end, over the defect's lowest form. The highest saddle over the guest's own element is the solution energy plus the barrier. The guest comes from body-centred cubic Nb. A relaxation volume is by how much the defect would swell a free crystal, and directions are on the conventional cell's three axes.", "known_errors": "Interstitials' barriers in compounds haven't been checked against measurements. In tests, a final mesh 1.6 times as dense moved 9 barriers by 0.01 eV on average (0.4% of their size, and 0.03 eV at most), and 21 vacancies' formation energies by 0.03 eV on average (1.4% of their size, and 0.13 eV at most). Cells of twice the size moved 14 barriers by 0.09 eV on average (3.0% of their size, and 0.39 eV at most), and 12 vacancies' formation energies by 0.07 eV on average (2.3% of their size, and 0.29 eV at most). VASP in our DFT code's place moved 7 barriers by 0.01 eV on average (0.3% of their size, and 0.02 eV at most), and 4 vacancies' formation energies by 0.01 eV on average (0.3% of their size, and 0.02 eV at most). The search can miss a lower path or form. Of 53 routes that a test searched again, twice as hard and with other potentials, 4 ended with a saddle or a resting form over 0.1 eV lower, and 2 with one that much higher, by up to 23% of the barrier. ", "host": {"name": "CoSi₂", "structure": "fluorite", "space_group": "Fm-3m (225)", "r²SCAN lattice constants, Å": [5.316, 5.316, 5.316], "r²SCAN bulk modulus, GPa": 197, "supercell": "192 sites, at least 15.04 Å from their images", "formation energy, eV per atom": {"r²SCAN": -0.41, "PBEsol": -0.58, "RPBE": -0.41, "optB86b-vdW": -0.45}, "r²SCAN mean Bader charges, e": {"Co": -1.16, "Si": 0.58}, "r²SCAN chemical potentials, in eV from the pure elements'": {"Co-rich": {"Co": 0.0, "Si": -0.62}, "Si-rich": {"Co": -1.23, "Si": 0.0}}}, "values": {"migration barrier, eV": {"r²SCAN": 2.69, "PBEsol": 2.59, "RPBE": 2.52, "optB86b-vdW": 2.58}, "solution energy, eV": {"r²SCAN": 0.21, "PBEsol": 0.17, "RPBE": 0.12, "optB86b-vdW": 0.26}, "highest saddle over the guest's own element, eV": {"r²SCAN": 2.9, "PBEsol": 2.76, "RPBE": 2.64, "optB86b-vdW": 2.84}, "directions": "That barrier is for travel in all three dimensions.", "agreement": "r²SCAN, PBEsol, RPBE and optB86b-vdW put the migration barrier from 2.52 to 2.69 eV, a spread of 6% of r²SCAN's value."}, "rates": {"about": "Each is log₁₀ of a rate in s⁻¹, as ν exp(−E/kT) with that functional's energy. ν is 3.5 THz, the frequency in a sine-shaped well of the limiting hop's r²SCAN height, length and mass. That leaves out the entropy and the number of equivalent hops, which can add two or more decades, and an error of 0.1 eV is 0.75 decades at 400 °C.", "one interstitial's passages over the highest saddle": {"100 °C": {"r²SCAN": -23.8, "PBEsol": -22.4, "RPBE": -21.6, "optB86b-vdW": -22.3}, "400 °C": {"r²SCAN": -7.6, "PBEsol": -6.8, "RPBE": -6.4, "optB86b-vdW": -6.8}, "800 °C": {"r²SCAN": -0.1, "PBEsol": 0.4, "RPBE": 0.7, "optB86b-vdW": 0.4}}}, "the lowest form, in r²SCAN": {"form": "The guest lies off the sites, 2.3 Å from the nearest.", "guest's nearest atoms' distances, Å": {"Si": [2.51, 2.51, 2.51, 2.51, 2.51, 2.51, 2.51, 2.51], "Co": [2.64, 2.64, 2.64, 2.64, 2.64, 2.64]}, "guest's Bader charge, e": 1.01, "guest's Bader volume, Å³": 11.1, "guest's moment, μB": 0.0, "relaxation volume, Å³": 17.4, "atoms around the guest (x y z from it, Å)": "Si -1.45 -1.45 1.44; Si 1.44 -1.45 -1.45; Si 1.45 -1.45 1.45; Si 1.45 1.45 -1.45; Si -1.45 1.45 1.45; Si -1.45 1.44 -1.45; Si -1.45 -1.45 -1.45; Si 1.45 1.45 1.45; Co 2.64 0.00 0.00; Co 0.00 0.00 2.64; Co 0.00 2.64 0.00; Co 0.00 0.00 -2.64; Co -2.64 0.00 0.00; Co 0.00 -2.64 0.00"}, "the highest saddle, in r²SCAN": {"on a hop in which": "the guest moves 1.78 Å", "guest's nearest atoms' distances, Å": {"Si": [2.39, 2.39, 2.39, 2.4, 3.04, 3.05, 3.07, 3.07], "Co": [2.83, 2.85, 2.85, 2.86, 3.01]}, "guest's Bader charge, e": 0.81, "guest's Bader volume, Å³": 14.1, "guest's moment, μB": 0.0, "relaxation volume, Å³": 16.7, "atoms around the guest (x y z from it, Å)": "Si -1.67 0.20 1.69; Si -1.68 0.20 -1.69; Si 1.66 0.10 -1.72; Si 1.66 0.09 1.72; Co -2.65 -0.98 0.00; Co -0.02 -1.01 -2.67; Co 2.67 -0.99 0.00; Co -0.01 -1.01 2.67; Co 2.57 1.56 0.01; Si -1.35 -2.38 -1.34; Si -1.35 -2.38 1.34; Si 1.35 -2.40 -1.36; Si 1.35 -2.40 1.36; Si -1.31 2.70 -1.31; Si -1.32 2.71 1.32; Si 1.33 2.88 -1.41; Si 1.33 2.89 1.42"}, "path": {"about": "Energies here are r²SCAN's with the quicker settings, over form A, which is the lowest with the final ones. These hops can be repeated without end, and each round advances the guest by 3.76 Å along [1 1 0] on average.", "forms": {"A": {"energy, eV": 0.0, "form": "The guest lies off the sites, 2.3 Å from the nearest."}, "B": {"energy, eV": 1.87, "form": "The guest lies off the sites, 2.26 Å from the nearest. Empty or shared site: Co (2.6 Å from the guest). An atom of Co (3.6 Å from the guest) lies off the sites, 2.32 Å from an atom of Si."}, "C": {"energy, eV": 1.94, "form": "The guest lies off the sites, 0.81 Å from the nearest. Empty or shared site: Co (0.8 Å from the guest). An atom of Co (2.8 Å from the guest) lies off the sites, 2.38 Å from an atom of Si."}}, "hops": [{"from": "A", "to": "B", "in which": "an atom of Co moves 2.5 Å", "top, eV": 2.59}, {"from": "B", "to": "C", "in which": "the guest moves 1.78 Å", "top, eV": 2.61}, {"from": "C", "to": "C", "in which": "the guest moves 1.14 Å", "top, eV": 2.12}, {"from": "C", "to": "B", "in which": "the guest moves 1.78 Å", "top, eV": 2.61}, {"from": "B", "to": "A", "in which": "an atom of Co moves 2.5 Å", "top, eV": 2.59}]}, "run_times": ["r²SCAN relaxation of the perfect supercell, in our DFT code (192 atoms): 121 s on 16 vCPUs (AMD EPYC).", "r²SCAN single points at the full cutoff, on the fine mesh with a search for lower electronic states, and on the coarse mesh, in our DFT code (192 atoms): 898 s on 32 vCPUs (AMD EPYC).", "single points in PBEsol, RPBE, optB86b-vdW, in our DFT code (192 atoms): 211 s on 8 vCPUs (AMD EPYC).", "relaxations of a reference crystal or molecule in each functional, in our DFT code, 8 runs (1 to 8 atoms): 6 to 29 s each on 8 vCPUs (AMD EPYC).", "a search for forms and paths with the learned potential PET-OMat-S 1.0, which only proposes structures, 2 runs (193 atoms): 1,471 to 2,218 s each on 8 vCPUs (AMD EPYC).", "a stretch of the search for the lowest path, which is many r²SCAN relaxations and elastic bands, in our DFT code (193 atoms): 393 s on one H100.", "r²SCAN single points at the full cutoff, on the fine mesh with a search for lower electronic states, and on the coarse mesh, in our DFT code, 3 runs (193 atoms): 48 to 88 s each on one H100.", "single points in PBEsol, RPBE, optB86b-vdW, in our DFT code (193 atoms): 63 s on one H100."]}